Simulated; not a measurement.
{"formula": "Ca(AsF6)2", "space_group": "I-42d", "property": "infrared spectrum", "method": {"name": "r²SCAN, from the harmonic vibrations at Γ and the Born charges", "program": "dft", "known_error": "In our tests of r²SCAN on 200 measured infrared and Raman lines of 41 crystals, half of the frequencies were within 1.6% and nine in ten within 7%, soft ones worst, but no intensity was compared with a measurement."}, "notes": ["By symmetry, the optical modes are 10A1 + 11B1, seen in Raman spectra alone; 10B2 + 23E, seen in both Raman and infrared spectra; and 10A2, seen in neither.", "Only a few kinds of bond are examined in naming a mode's motion, so it may also stretch others.", "The lines are at their harmonic, transverse frequencies. Stability away from Γ wasn't calculated. Intensities are areas, averaged over directions and for a mole of the formula as it's written. A relative one has the largest as 100, and is null where symmetry forbids the line. Brackets give the direction of the field that is absorbed. Only the main shares of the kinetic energy are given.", "The remaining notes are on the crystal's structure and ground state.", "The gap of a halide in r²SCAN is typically 25 to 35% too narrow, by our tests."], "caution": "Some of these results are doubtful; see the notes after them.", "values": {"infrared_active_lines": 33, "strongest_line_cm-1": 614, "its_intensity_km_per_mol": 869, "total_intensity_km_per_mol": 3208, "highest_polar_longitudinal_frequency_cm-1": 773, "lines": [{"frequency_cm-1": 29, "symmetry": "E (⊥ c)", "relative_intensity": 0, "raman_active": true, "kinetic_energy": "F 65%, As 34%", "motion": "shifts AsF₆ groups"}, {"frequency_cm-1": 38, "symmetry": "E (⊥ c)", "relative_intensity": 0, "raman_active": true, "kinetic_energy": "F 60%, As 35%", "motion": "shifts AsF₆ groups"}, {"frequency_cm-1": 58, "symmetry": "E (⊥ c)", "relative_intensity": 0, "raman_active": true, "kinetic_energy": "F 55%, As 33%", "motion": "shifts AsF₆ groups"}, {"frequency_cm-1": 66, "symmetry": "B1", "relative_intensity": null, "raman_active": true, "kinetic_energy": "F 91%", "motion": "turns AsF₆ groups"}, {"frequency_cm-1": 78, "symmetry": "A1", "relative_intensity": null, "raman_active": true, "kinetic_energy": "F 98%", "motion": "turns AsF₆ groups"}, {"frequency_cm-1": 83, "symmetry": "E (⊥ c)", "relative_intensity": 1, "raman_active": true, "kinetic_energy": "F 94%", "motion": "turns AsF₆ groups"}, {"frequency_cm-1": 89, "symmetry": "B2 (∥ c)", "relative_intensity": 0, "raman_active": true, "kinetic_energy": "F 99%", "motion": "turns AsF₆ groups"}, {"frequency_cm-1": 90, "symmetry": "A2", "relative_intensity": null, "raman_active": false, "kinetic_energy": "F 80%, As 20%"}, {"frequency_cm-1": 91, "symmetry": "B1", "relative_intensity": null, "raman_active": true, "kinetic_energy": "F 59%, As 35%", "motion": "shifts AsF₆ groups"}, {"frequency_cm-1": 92, "symmetry": "A1", "relative_intensity": null, "raman_active": true, "kinetic_energy": "F 63%, As 37%", "motion": "shifts AsF₆ groups"}, {"frequency_cm-1": 93, "symmetry": "E (⊥ c)", "relative_intensity": 0, "raman_active": true, "kinetic_energy": "F 94%", "motion": "turns AsF₆ groups"}, {"frequency_cm-1": 96, "symmetry": "E (⊥ c)", "relative_intensity": 0, "raman_active": true, "kinetic_energy": "F 92%", "motion": "turns AsF₆ groups"}, {"frequency_cm-1": 106, "symmetry": "E (⊥ c)", "relative_intensity": 0, "raman_active": true, "kinetic_energy": "F 87%", "motion": "turns AsF₆ groups"}, {"frequency_cm-1": 107, "symmetry": "A2", "relative_intensity": null, "raman_active": false, "kinetic_energy": "F 79%, As 21%"}, {"frequency_cm-1": 190, "symmetry": "E (⊥ c)", "relative_intensity": 6, "raman_active": true, "kinetic_energy": "Ca 54%, F 45%"}, {"frequency_cm-1": 206, "symmetry": "E (⊥ c)", "relative_intensity": 19, "raman_active": true, "kinetic_energy": "Ca 62%, F 33%"}, {"frequency_cm-1": 215, "symmetry": "B1", "relative_intensity": null, "raman_active": true, "kinetic_energy": "Ca 68%, F 31%"}, {"frequency_cm-1": 217, "symmetry": "B2 (∥ c)", "relative_intensity": 24, "raman_active": true, "kinetic_energy": "Ca 70%, F 30%"}, {"frequency_cm-1": 221, "symmetry": "A2", "relative_intensity": null, "raman_active": false, "kinetic_energy": "F 100%", "motion": "bends AsF₆ groups"}, {"frequency_cm-1": 223, "symmetry": "B1", "relative_intensity": null, "raman_active": true, "kinetic_energy": "F 100%", "motion": "bends AsF₆ groups"}, {"frequency_cm-1": 225, "symmetry": "B2 (∥ c)", "relative_intensity": 4, "raman_active": true, "kinetic_energy": "F 89%", "motion": "bends AsF₆ groups"}, {"frequency_cm-1": 227, "symmetry": "A1", "relative_intensity": null, "raman_active": true, "kinetic_energy": "F 100%", "motion": "bends AsF₆ groups"}, {"frequency_cm-1": 248, "symmetry": "A2", "relative_intensity": null, "raman_active": false, "kinetic_energy": "F 100%", "motion": "bends AsF₆ groups"}, {"frequency_cm-1": 251, "symmetry": "E (⊥ c)", "relative_intensity": 14, "raman_active": true, "kinetic_energy": "F 90%", "motion": "bends AsF₆ groups"}, {"frequency_cm-1": 253, "symmetry": "B2 (∥ c)", "relative_intensity": 1, "raman_active": true, "kinetic_energy": "F 94%", "motion": "bends AsF₆ groups"}, {"frequency_cm-1": 261, "symmetry": "A1", "relative_intensity": null, "raman_active": true, "kinetic_energy": "F 100%", "motion": "bends AsF₆ groups"}, {"frequency_cm-1": 265, "symmetry": "B1", "relative_intensity": null, "raman_active": true, "kinetic_energy": "F 85%", "motion": "bends AsF₆ groups"}, {"frequency_cm-1": 265, "symmetry": "E (⊥ c)", "relative_intensity": 3, "raman_active": true, "kinetic_energy": "F 84%, Ca 15%", "motion": "bends AsF₆ groups"}, {"frequency_cm-1": 343, "symmetry": "E (⊥ c)", "relative_intensity": 0, "raman_active": true, "kinetic_energy": "F 99%", "motion": "bends AsF₆ groups"}, {"frequency_cm-1": 344, "symmetry": "A2", "relative_intensity": null, "raman_active": false, "kinetic_energy": "F 98%", "motion": "bends AsF₆ groups"}, {"frequency_cm-1": 347, "symmetry": "B2 (∥ c)", "relative_intensity": 0, "raman_active": true, "kinetic_energy": "F 99%", "motion": "bends AsF₆ groups"}, {"frequency_cm-1": 350, "symmetry": "A1", "relative_intensity": null, "raman_active": true, "kinetic_energy": "F 100%", "motion": "bends AsF₆ groups"}, {"frequency_cm-1": 353, "symmetry": "E (⊥ c)", "relative_intensity": 0, "raman_active": true, "kinetic_energy": "F 97%", "motion": "bends AsF₆ groups"}, {"frequency_cm-1": 354, "symmetry": "B1", "relative_intensity": null, "raman_active": true, "kinetic_energy": "F 100%", "motion": "bends AsF₆ groups"}, {"frequency_cm-1": 366, "symmetry": "B2 (∥ c)", "relative_intensity": 12, "raman_active": true, "kinetic_energy": "F 71%, As 26%", "motion": "bends AsF₆ groups"}, {"frequency_cm-1": 367, "symmetry": "A1", "relative_intensity": null, "raman_active": true, "kinetic_energy": "F 79%, As 21%", "motion": "bends AsF₆ groups"}, {"frequency_cm-1": 368, "symmetry": "A2", "relative_intensity": null, "raman_active": false, "kinetic_energy": "F 84%, As 16%", "motion": "bends AsF₆ groups"}, {"frequency_cm-1": 377, "symmetry": "E (⊥ c)", "relative_intensity": 39, "raman_active": true, "kinetic_energy": "F 63%, As 36%", "motion": "bends AsF₆ groups"}, {"frequency_cm-1": 385, "symmetry": "B1", "relative_intensity": null, "raman_active": true, "kinetic_energy": "F 87%", "motion": "bends AsF₆ groups"}, {"frequency_cm-1": 392, "symmetry": "E (⊥ c)", "relative_intensity": 2, "raman_active": true, "kinetic_energy": "F 75%, As 24%", "motion": "bends AsF₆ groups"}, {"frequency_cm-1": 403, "symmetry": "B2 (∥ c)", "relative_intensity": 21, "raman_active": true, "kinetic_energy": "F 91%", "motion": "bends AsF₆ groups"}, {"frequency_cm-1": 405, "symmetry": "A1", "relative_intensity": null, "raman_active": true, "kinetic_energy": "F 89%", "motion": "bends AsF₆ groups"}, {"frequency_cm-1": 406, "symmetry": "E (⊥ c)", "relative_intensity": 0, "raman_active": true, "kinetic_energy": "F 63%, As 30%", "motion": "bends AsF₆ groups"}, {"frequency_cm-1": 409, "symmetry": "B1", "relative_intensity": null, "raman_active": true, "kinetic_energy": "F 80%, As 19%", "motion": "bends AsF₆ groups"}, {"frequency_cm-1": 416, "symmetry": "E (⊥ c)", "relative_intensity": 5, "raman_active": true, "kinetic_energy": "F 62%, As 29%", "motion": "bends AsF₆ groups"}, {"frequency_cm-1": 420, "symmetry": "A2", "relative_intensity": null, "raman_active": false, "kinetic_energy": "F 89%", "motion": "bends AsF₆ groups"}, {"frequency_cm-1": 543, "symmetry": "B2 (∥ c)", "relative_intensity": 3, "raman_active": true, "kinetic_energy": "F 99%", "motion": "stretches As–F antisymmetrically"}, {"frequency_cm-1": 545, "symmetry": "B1", "relative_intensity": null, "raman_active": true, "kinetic_energy": "F 99%", "motion": "stretches As–F antisymmetrically"}, {"frequency_cm-1": 545, "symmetry": "A1", "relative_intensity": null, "raman_active": true, "kinetic_energy": "F 100%", "motion": "stretches As–F antisymmetrically"}, {"frequency_cm-1": 550, "symmetry": "E (⊥ c)", "relative_intensity": 0, "raman_active": true, "kinetic_energy": "F 96%", "motion": "stretches As–F antisymmetrically"}, {"frequency_cm-1": 555, "symmetry": "E (⊥ c)", "relative_intensity": 16, "raman_active": true, "kinetic_energy": "F 96%", "motion": "stretches As–F antisymmetrically"}, {"frequency_cm-1": 579, "symmetry": "A2", "relative_intensity": null, "raman_active": false, "kinetic_energy": "F 100%", "motion": "stretches As–F antisymmetrically"}, {"frequency_cm-1": 614, "symmetry": "E (⊥ c)", "relative_intensity": 100, "raman_active": true, "kinetic_energy": "F 77%, As 23%", "motion": "stretches As–F antisymmetrically"}, {"frequency_cm-1": 624, "symmetry": "E (⊥ c)", "relative_intensity": 3, "raman_active": true, "kinetic_energy": "F 72%, As 27%", "motion": "stretches As–F antisymmetrically"}, {"frequency_cm-1": 650, "symmetry": "B2 (∥ c)", "relative_intensity": 20, "raman_active": true, "kinetic_energy": "F 92%", "motion": "stretches As–F"}, {"frequency_cm-1": 652, "symmetry": "A2", "relative_intensity": null, "raman_active": false, "kinetic_energy": "F 93%", "motion": "stretches As–F"}, {"frequency_cm-1": 656, "symmetry": "B1", "relative_intensity": null, "raman_active": true, "kinetic_energy": "F 94%", "motion": "stretches As–F"}, {"frequency_cm-1": 658, "symmetry": "A1", "relative_intensity": null, "raman_active": true, "kinetic_energy": "F 94%", "motion": "stretches As–F"}, {"frequency_cm-1": 740, "symmetry": "B2 (∥ c)", "relative_intensity": 38, "raman_active": true, "kinetic_energy": "F 80%, As 20%", "motion": "stretches As–F antisymmetrically"}, {"frequency_cm-1": 744, "symmetry": "E (⊥ c)", "relative_intensity": 35, "raman_active": true, "kinetic_energy": "F 72%, As 27%", "motion": "stretches As–F antisymmetrically"}, {"frequency_cm-1": 748, "symmetry": "A2", "relative_intensity": null, "raman_active": false, "kinetic_energy": "F 77%, As 23%", "motion": "stretches As–F antisymmetrically"}, {"frequency_cm-1": 749, "symmetry": "A1", "relative_intensity": null, "raman_active": true, "kinetic_energy": "F 78%, As 22%", "motion": "stretches As–F antisymmetrically"}, {"frequency_cm-1": 750, "symmetry": "E (⊥ c)", "relative_intensity": 0, "raman_active": true, "kinetic_energy": "F 73%, As 27%", "motion": "stretches As–F antisymmetrically"}, {"frequency_cm-1": 761, "symmetry": "B1", "relative_intensity": null, "raman_active": true, "kinetic_energy": "F 74%, As 25%", "motion": "stretches As–F antisymmetrically"}]}, "structure": {"cell": {"a": 7.779, "c": 15.618}, "sites": [["Ca", "4a", 0, 0, 0], ["As", "8c", 0, 0, 0.2197], ["F", "16e", 0.0413, 0.1459, 0.8643], ["F", "16e", 0.0454, 0.1538, 0.7069], ["F", "16e", 0.063, 0.2186, 0.2165]], "relaxed_in": "r²SCAN", "starting_structure": "a guess, made by putting other elements into another crystal's structure, and relaxing or resizing it with learned potentials"}, "ground_state": {"method": "r²SCAN", "program": "dft", "energy_above_hull_meV_per_atom": 0, "magnetic_order": "none"}, "notes_on_the_results": {"notes": ["The Born charges, as means over directions and each element's atoms, are 2.41 for Ca, 3.85 for As and −0.84 for F. A line's dipole needn't follow from the mean Born charges, since their principal values run from −1.76 to −0.51 for F.", "The stiffness against its softest strain is too small, or too uncertain, to tell whether the structure is mechanically stable.", "The remaining notes are on the crystal's structure and ground state.", "Learned potentials relaxed some other structures of this formula and put them higher, and DFT didn't calculate them, so one may still be lower."]}, "run_times": {"this_property": ["r²SCAN DFPT Γ-point phonons, permittivity and Born charges with their ground state (30 atoms, 16 k-points, further k-points of its own for the field's response): 78 s on 16 vCPUs (Intel Xeon)."]}}